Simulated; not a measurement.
{"formula": "Ba7Bi(BO3)6", "space_group": "R-3", "property": "magnetic ground state among collinear orders", "method": {"name": "r²SCAN", "program": "dft", "known_error": "On insulators without a U in our tests, it told rightly whether a magnet has a net moment or is an antiferromagnet in 124 of 135, missed measured ordered moments by 0.4 μB on average, and gave an order to 9 of 22 that really have none. Its competing phases and elements may have used any of our builds. Put on one zero, their energies agreed within 0.13 meV per atom in nine of ten, but about one magnetic run in fifty ended in another state."}, "notes": ["The moments are spins alone, and a site's is that within a sphere whose radius is about 0.4 of its atom's shortest bond.", "A label such as O1 counts that element's sites, in the structure's order.", "The values leave out spin–orbit coupling."], "caution": "Some of these results are doubtful; see the notes after them.", "structure": {"cell": {"a": 13.221, "c": 9.695}, "sites": [["Ba", "3a", 0, 0, 0], ["Ba", "18f", 0.0353, 0.4639, 0.305], ["Bi", "3b", 0, 0, 0.5], ["B", "18f", 0.0571, 0.1972, 0.2479], ["O", "18f", -0.0055, 0.745, 0.8083], ["O", "18f", 0.034, 0.1658, 0.3887], ["O", "18f", 0.0413, 0.8684, 0.1766]], "relaxed_in": "r²SCAN", "starting_structure": "a guess, made by putting other elements into another crystal's structure, and relaxing or resizing it with learned potentials"}, "values": {"magnetic_order": "antiferromagnetic", "kind_of_order_is_decided_in_this_method": false, "net_moment_μB_per_formula_unit": 0.0, "site_moments_μB": {"Bi": [0.09, -0.09], "O1": [0.02, -0.02], "O2": [0.09, -0.09]}, "list_of_orders": [{"order": "spins opposed in 2/3 of the O2–O2 pairs at 4.19 Å", "energy_meV_per_magnetic_atom": -0.2}, {"order": "the ground state's order (spins opposed in all of the O2–O2 pairs at 4.19 Å)", "energy_meV_per_magnetic_atom": -0.1}, {"order": "parallel spins", "energy_meV_per_magnetic_atom": 0}]}, "ground_state": {"method": "r²SCAN", "program": "dft", "energy_above_hull_meV_per_atom": 0}, "notes_on_the_results": {"notes": ["By their coarse meshes of k-points, the list's energies can be several meV off.", "The magnetic order is undecided, since the lowest states are too close to rank with confidence. One of them has a net moment of 1.0 μB per formula unit, and the values are for another. Spins are parallel out to 3.47 Å, and opposed in all of the O2–O2 pairs at 4.19 Å and in none at 4.56 Å. Each spin is spread over several atoms or lies between them. The spin density's absolute value adds up to 1.18 μB per formula unit, and the moments within atomic spheres, without their signs, to 0.76. The state that counts as parallel spins has a net moment of 1.00 μB per formula unit.", "This is the lowest state found from five collinear starts. The list's distances and energies, per magnetic atom, are from rougher runs with fewer k-points, on the structure relaxed from parallel spins. With the full k-points, and relaxed only where that promised a gain, this state lies 0.1 meV per magnetic atom below parallel spins. Relaxing this order promised next to no gain, so its structure is the one to which the parallel start relaxed. The gap depends on the order: in r²SCAN and on the same k-points, another state, with a net moment of 1.0 μB per formula unit, has a gap that is 0.08 eV narrower. The list leaves out the starts that lost their opposed spins, or that were compared only on other k-points. The atoms that count as magnetic here are all of the Bi and 1/3 of the O.", "The ground state's band edges weren't searched for again with spin–orbit coupling, so its gap with that may be too wide.", "In r²SCAN, a gap as narrow as this crystal's is often half the real one, or less.", "By the formula's charges, its Bi has a partly filled s shell, so in the real crystal those ions may split into two valences, and have no moments. In our tests the lowest forms of BaBiO₃, SrBiO₃ and BiO₂ had two Bi sites and no moments."]}}